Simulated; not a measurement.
{"material": "C2/c Y₂MoO₆(010) on Fm-3m Rb₂S(110)", "family": "junctions of semiconductors and insulators", "design": {"substrate": "Rb2S", "film": "Y2MoO6", "fit": 1}, "method": "One abrupt interface between two stoichiometric slabs in vacuum, at 0 K, with the film strained to the substrate. Indices are on the axes of each space group's standard setting. Each crystal was relaxed beforehand in r²SCAN+rVV10 in VASP. The learned potential PET-MAD ranked its faces and endings, and with D3 chose the arrangement, and but for magnetic metals and some other magnets set the film's thinning and inner displacements and each slab's far face, which DFT holds as they are. r²SCAN+rVV10 in our DFT code (PAW, 480 eV, dipole correction) relaxed up to 6 Å on each side of the interface, and the same atoms of each slab alone, for up to three pairs of endings. The values are those of the pair with the highest work of separation less the cost of its two cuts, which is the potential's less what the bare slabs gain in DFT. Band edges are those of the unstrained bulk crystals in HSE06, plus any spin–orbit shift from r²SCAN in VASP, lined up by the atoms' potentials in each slab's middle, and followed to the interface along any field there.", "check_against_measurements": {"summary": "The valence offsets were compared with published measurements on 103 pairs, whatever face was measured, and the conduction offsets on 40, many of them derived from measured gaps. They were 0.91 and 0.93 eV off (root mean square). Half of the valence offsets were within 0.38 eV, but 19 missed by over 1 eV, and the worst by 3.9 eV. Sorted afterwards, those with a face that is said to be made neutral by a partly filled plane, or with a warning of a field, did no better than predicting no change, and those with a gap of over 6 eV were about 1.2 eV off. The work and the dipole are unchecked. About a fifth of the library was added after this comparison: most of its magnets, ordered alloys and semimetals, every crystal of over 24 atoms, and those with Pr, Nd or a noble gas.", "properties": {"valence offset": {"bar": "missed, with a mean error in a change of 0.92 eV, against a bar of 0.35 and 1.76 for predicting no change", "least_change_taken_as_resolved": "0.95 eV"}, "conduction offset": {"bar": "missed, with a mean error in a change of 0.70 eV, against a bar of 0.35 and 1.42 for predicting no change", "least_change_taken_as_resolved": "0.95 eV"}}}, "known_limit": "Our DFT code often warns that a k-mesh, which is shifted off Γ, lacks the crystal's symmetry. For 107 bulk crystals with that warning, the HSE06 gaps were within 0.1 eV of VASP's. Its effect on the slabs is untested.", "warnings": ["Only those faces of Y₂MoO₆ that have small cells were tried, so it may have one of lower energy.", "Nothing tests how far the two crystals would react in time, or whether this interface could be grown. Other faces, endings or oxygen contents can give very different values."], "substrate": {"formula": "Rb2S", "space_group": "Fm-3m", "lattice_lengths_A": [7.717, 7.717, 7.717], "face": "(110)", "cells_in_the_ending": 1, "outer_planes_before_relaxing": "Rb₂S, Rb₂S at 2.7 Å", "on_the_relaxed_bare_face": "each element's outermost atom lies at a depth of 0.0 Å for Rb and 0.2 Å for S", "hse06_gap_eV": 2.96, "r2scan_rvv10_gap_without_spin_orbit_coupling_eV": 2.27, "spin_orbit_coupling_included": true, "bare_ionisation_energy_eV": 4.09, "bare_electron_affinity_eV": 1.13}, "film": {"formula": "Y2MoO6", "space_group": "C2/c", "lattice_lengths_A": [16.307, 10.98, 5.335], "face": "(010)", "cells_in_the_ending": 1, "outer_planes_before_relaxing": "O₄, O₂ at 0.4 Å, Y₃ at 1.0 Å, YMo₂ at 1.3 Å", "on_the_relaxed_bare_face": "each element's outermost atom lies at a depth of 0.0 Å for O, 0.9 Å for Y and 1.1 Å for Mo", "note": "The lattice lengths are the unstrained crystal's, and the bare levels the strained film's.", "hse06_gap_eV": 3.33, "r2scan_rvv10_gap_without_spin_orbit_coupling_eV": 2.3, "spin_orbit_coupling_included": true, "bare_ionisation_energy_eV": 7.83, "bare_electron_affinity_eV": 4.5}, "fit": "1 cell of Y₂MoO₆(010) on 2 of Rb₂S(110), with [001] along [1-10], in 84.2 Å² and 186 atoms; the film is strained by +2.5% and −0.5% in the plane and −0.4% along its normal", "values": {"valence_offset_eV": -1.72, "conduction_offset_eV": -1.35, "work_of_separation_J_per_m2": 0.72, "shortest_distance_across_A": 2.63, "interface_dipole_eV": 2.02, "alignment": "staggered (type II), with the lower conduction edge in Y₂MoO₆ and the higher valence edge in Rb₂S"}, "standard_errors": {}, "definitions": {"valence_offset_eV": "The film's valence edge less the substrate's.", "conduction_offset_eV": "The film's conduction edge less the substrate's.", "work_of_separation_J_per_m2": "The energy to part the interface into two relaxed slabs, with the film still strained.", "shortest_distance_across_A": "The shortest distance between an atom of the substrate and one of the film.", "interface_dipole_eV": "How far joining raises the film's levels against the substrate's, from where a common vacuum level puts them."}, "search": ["the learned potential PET-MAD, with D3's dispersion, relaxed 32 placings of 2 pairs of endings, and has a work of separation of 0.80 J/m² for this one", "Rb₂S ends, before relaxing and in one cell of its face, in Rb₂S, Rb₂S at 2.7 Å", "Y₂MoO₆ ends, before relaxing and in one cell of its face, in O₄, O₂ at 0.4 Å, Y₃ at 1.0 Å, YMo₂ at 1.3 Å"], "other_endings": ["in the same DFT with Y₂MoO₆ ending in O, O₃ at 0.5 Å, O₂ at 0.8 Å, Y₃ at 1.4 Å (the cut goes through a plane of O₄, and leaves it partly filled, with O), which ranks 0.05 J/m² behind: valence offset −1.69 eV, conduction offset −1.31 eV, dipole +2.05 eV and work of separation 0.72 J/m², with a bare ionisation energy of 7.82 eV for Y₂MoO₆ and O–Rb nearest across (its joined cell's furthest atom, of O, moved 1.12 Å)"], "bonding": "shortest distance across 2.63 Å (O–Rb, the film's atom first); contacts within 1.17 times their covalent radii and 0.7 Å of both atoms' shortest: O–Rb 7.1 per nm² at 2.63–2.89 Å, Y–S 2.4 per nm² at 2.88–2.90 Å", "structure": {"cell_A": [[5.457, 0.0, 0.0], [0.0, 15.434, 0.0], [0.0, 0.0, 53.76]], "symbols": "Rb Rb S Rb Rb S Rb Rb S Rb Rb S Rb Rb S Rb Rb S Rb Rb S Rb Rb S Rb Rb S Rb Rb S Rb Rb S Rb Rb S Rb Rb S Rb Rb S O O O O O O Y Y Y Y Mo Mo O O O O O O O O O O O O Mo Mo Y Y Y Y O O O O O O O O O O O O Y Y Y Y Mo Mo O O O O O O O O O O O O Mo Mo Y Y Y Y O O O O O O O O O O O O Y Y Y Y Mo Mo O O O O O O O O O O O O Mo Mo Y Y Y Y O O O O O O O O O O O O Y Y Y Y Mo Mo O O O O O O O O O O O O Mo Mo Y Y Y Y O O O O O O", "substrate_atoms": 42, "positions_from_the_learned_potential_A": [[2.72, 1.82, 6.99], [2.72, 5.89, 6.99], [5.45, 15.43, 7.22], [5.45, 5.76, 9.82], [5.45, 1.95, 9.81], [2.72, 3.86, 9.67], [2.73, 1.93, 12.5], [2.73, 5.79, 12.5], [0.0, 0.0, 12.5], [0.0, 5.79, 15.23], [0.0, 1.93, 15.23], [2.73, 3.86, 15.23], [2.73, 1.93, 17.95], [2.73, 5.79, 17.95], [0.0, 0.0, 17.95], [5.46, 5.72, 20.7], [0.04, 1.98, 20.73], [2.75, 3.85, 20.53], [2.84, 1.93, 23.32], [2.66, 5.7, 23.36], [0.13, 0.18, 23.54], [2.72, 9.54, 6.99], [2.72, 13.61, 6.99], [5.45, 7.71, 7.22], [5.45, 13.48, 9.82], [5.45, 9.66, 9.81], [2.72, 11.57, 9.67], [2.73, 9.65, 12.5], [2.73, 13.5, 12.5], [0.0, 7.72, 12.5], [0.0, 13.5, 15.23], [0.0, 9.65, 15.23], [2.73, 11.58, 15.23], [2.73, 9.65, 17.95], [2.73, 13.5, 17.95], [0.0, 7.72, 17.95], [0.03, 13.54, 20.76], [5.41, 9.62, 20.74], [2.72, 11.58, 20.62], [2.58, 9.42, 23.27], [2.84, 13.64, 23.28], [5.35, 7.55, 23.44], [1.38, 5.2, 46.74], [4.07, 2.54, 46.74], [1.02, 10.15, 46.77], [4.43, 13.01, 46.77], [4.51, 8.06, 46.55], [0.94, 15.1, 46.55], [5.46, 3.87, 45.81], [2.66, 6.41, 45.72], [2.8, 1.33, 45.72], [2.73, 11.58, 45.47], [0.11, 9.15, 45.65], [5.33, 14.02, 45.65], [1.26, 7.96, 44.86], [4.19, 15.21, 44.86], [4.29, 10.1, 44.76], [1.16, 13.07, 44.76], [3.97, 5.02, 44.61], [1.48, 2.72, 44.61], [1.48, 10.45, 44.14], [3.97, 12.72, 44.14], [1.16, 5.46, 43.97], [4.29, 2.27, 43.97], [3.97, 7.42, 43.81], [1.48, 0.32, 43.81], [5.23, 6.3, 43.14], [0.22, 1.43, 43.14], [2.72, 3.87, 43.11], [2.49, 9.0, 42.85], [2.95, 14.16, 42.85], [5.45, 11.58, 42.83], [0.62, 7.5, 42.14], [4.82, 0.23, 42.14], [4.57, 5.1, 41.99], [0.88, 2.63, 41.99], [4.01, 10.16, 41.82], [1.43, 13.0, 41.82], [4.17, 13.0, 41.39], [1.28, 10.17, 41.39], [3.59, 2.61, 41.28], [1.86, 5.12, 41.28], [2.08, 0.23, 41.04], [3.36, 7.5, 41.04], [2.72, 11.58, 40.41], [0.21, 14.18, 40.34], [5.24, 8.98, 40.34], [5.45, 3.86, 40.11], [2.93, 1.48, 40.06], [2.52, 6.25, 40.06], [4.16, 0.34, 39.36], [1.28, 7.39, 39.36], [1.54, 2.22, 39.18], [3.9, 5.51, 39.18], [1.28, 12.69, 39.01], [4.16, 10.47, 39.01], [4.16, 2.76, 38.71], [1.29, 4.97, 38.71], [3.9, 13.21, 38.55], [1.54, 9.95, 38.55], [1.28, 15.11, 38.37], [4.16, 8.06, 38.37], [2.51, 13.97, 37.66], [2.93, 9.2, 37.66], [5.45, 11.58, 37.62], [5.24, 1.27, 37.39], [0.21, 6.46, 37.39], [2.73, 3.87, 37.31], [3.36, 15.21, 36.68], [2.08, 7.95, 36.68], [1.86, 12.83, 36.45], [3.59, 10.33, 36.44], [1.28, 2.45, 36.34], [4.17, 5.28, 36.34], [1.44, 5.28, 35.92], [4.01, 2.45, 35.92], [0.86, 10.33, 35.81], [4.59, 12.83, 35.81], [4.81, 7.95, 35.58], [0.64, 15.21, 35.57], [5.45, 3.87, 34.95], [2.93, 6.46, 34.87], [2.51, 1.27, 34.87], [2.72, 11.58, 34.64], [0.2, 9.19, 34.6], [5.24, 13.97, 34.59], [1.43, 8.06, 33.89], [4.01, 15.11, 33.89], [4.27, 9.94, 33.71], [1.18, 13.22, 33.71], [4.01, 4.98, 33.55], [1.43, 2.75, 33.54], [1.43, 10.47, 33.24], [4.02, 12.69, 33.25], [1.17, 5.5, 33.08], [4.27, 2.23, 33.08], [4.01, 7.39, 32.9], [1.43, 0.34, 32.9], [5.24, 6.25, 32.2], [0.2, 1.48, 32.19], [2.72, 3.86, 32.15], [2.51, 8.98, 31.92], [2.94, 14.18, 31.92], [5.45, 11.58, 31.84], [0.64, 7.49, 31.22], [4.81, 0.23, 31.21], [4.59, 5.12, 30.98], [0.86, 2.61, 30.98], [4.0, 10.17, 30.89], [1.43, 13.0, 30.89], [4.16, 13.01, 30.42], [1.27, 10.15, 30.43], [3.66, 2.63, 30.23], [1.8, 5.11, 30.26], [2.07, 0.25, 30.13], [3.38, 7.49, 30.13], [2.71, 11.58, 29.5], [0.21, 14.23, 29.46], [5.23, 8.93, 29.45], [0.02, 3.88, 29.12], [2.98, 1.4, 29.12], [2.49, 6.31, 29.12], [4.1, 0.24, 28.38], [1.38, 7.53, 28.39], [1.68, 2.29, 28.22], [3.84, 5.42, 28.31], [1.19, 12.72, 28.17], [4.12, 10.36, 28.17], [4.4, 2.66, 27.58], [1.2, 5.13, 27.62], [3.77, 13.01, 27.48], [1.54, 10.08, 27.49], [1.25, 15.15, 27.43], [4.16, 7.96, 27.39], [2.35, 13.85, 26.7], [2.96, 9.21, 26.74], [5.39, 11.54, 26.85], [0.25, 1.37, 26.25], [5.43, 6.51, 26.24], [2.82, 3.91, 26.68], [3.2, 14.95, 25.65], [2.07, 8.07, 25.73], [1.52, 12.75, 25.55], [3.77, 10.28, 25.57], [1.54, 2.75, 25.44], [4.11, 5.11, 25.5]], "relaxed_positions_A": [[2.72, 1.82, 6.99], [2.72, 5.89, 6.99], [5.45, 15.43, 7.22], [5.45, 5.76, 9.82], [5.45, 1.95, 9.81], [2.72, 3.86, 9.67], [2.73, 1.93, 12.5], [2.73, 5.79, 12.5], [0.0, 0.0, 12.5], [0.0, 5.79, 15.23], [0.0, 1.93, 15.23], [2.73, 3.86, 15.23], [2.73, 1.93, 17.95], [2.73, 5.79, 17.95], [0.0, 0.0, 17.95], [5.46, 5.74, 20.69], [0.03, 1.98, 20.71], [2.75, 3.86, 20.57], [2.8, 1.93, 23.29], [2.71, 5.72, 23.34], [0.09, 0.19, 23.57], [2.72, 9.54, 6.99], [2.72, 13.61, 6.99], [5.45, 7.71, 7.22], [5.45, 13.48, 9.82], [5.45, 9.66, 9.81], [2.72, 11.57, 9.67], [2.73, 9.65, 12.5], [2.73, 13.5, 12.5], [0.0, 7.72, 12.5], [0.0, 13.5, 15.23], [0.0, 9.65, 15.23], [2.73, 11.58, 15.23], [2.73, 9.65, 17.95], [2.73, 13.5, 17.95], [0.0, 7.72, 17.95], [0.02, 13.54, 20.73], [5.43, 9.62, 20.72], [2.72, 11.58, 20.66], [2.64, 9.41, 23.25], [2.8, 13.68, 23.26], [5.38, 7.56, 23.49], [1.38, 5.2, 46.72], [4.07, 2.54, 46.72], [1.02, 10.15, 46.75], [4.42, 13.01, 46.75], [4.51, 8.06, 46.53], [0.93, 15.09, 46.53], [5.45, 3.87, 45.8], [2.66, 6.41, 45.71], [2.8, 1.32, 45.7], [2.72, 11.58, 45.45], [0.11, 9.14, 45.64], [5.33, 14.01, 45.63], [1.26, 7.96, 44.84], [4.19, 15.21, 44.84], [4.29, 10.09, 44.74], [1.16, 13.07, 44.74], [3.97, 5.02, 44.59], [1.48, 2.71, 44.59], [1.48, 10.44, 44.12], [3.97, 12.72, 44.12], [1.16, 5.46, 43.95], [4.28, 2.27, 43.95], [3.97, 7.42, 43.79], [1.47, 0.32, 43.79], [5.23, 6.3, 43.12], [0.22, 1.43, 43.12], [2.72, 3.86, 43.1], [2.49, 9.0, 42.83], [2.95, 14.16, 42.83], [5.45, 11.58, 42.81], [0.62, 7.5, 42.12], [4.82, 0.22, 42.12], [4.57, 5.1, 41.97], [0.88, 2.62, 41.97], [4.01, 10.16, 41.81], [1.43, 13.0, 41.81], [4.17, 12.99, 41.37], [1.28, 10.17, 41.37], [3.59, 2.61, 41.26], [1.86, 5.12, 41.26], [2.08, 0.23, 41.02], [3.36, 7.49, 41.02], [2.72, 11.58, 40.4], [0.2, 14.18, 40.32], [5.24, 8.98, 40.32], [5.45, 3.86, 40.09], [2.92, 1.48, 40.04], [2.51, 6.25, 40.04], [4.16, 0.34, 39.34], [1.28, 7.39, 39.34], [1.54, 2.22, 39.16], [3.9, 5.5, 39.16], [1.28, 12.69, 38.99], [4.16, 10.47, 38.99], [4.16, 2.75, 38.69], [1.29, 4.97, 38.7], [3.9, 13.21, 38.53], [1.54, 9.95, 38.53], [1.28, 15.11, 38.35], [4.16, 8.05, 38.35], [2.51, 13.96, 37.65], [2.93, 9.19, 37.64], [5.45, 11.58, 37.6], [5.24, 1.27, 37.37], [0.21, 6.46, 37.37], [2.72, 3.86, 37.29], [3.36, 15.21, 36.67], [2.08, 7.95, 36.66], [1.86, 12.83, 36.43], [3.59, 10.33, 36.43], [1.28, 2.45, 36.32], [4.17, 5.28, 36.32], [1.44, 5.28, 35.9], [4.01, 2.45, 35.9], [0.86, 10.33, 35.79], [4.59, 12.83, 35.79], [4.8, 7.95, 35.56], [0.63, 15.21, 35.56], [5.45, 3.86, 34.93], [2.93, 6.46, 34.85], [2.51, 1.27, 34.85], [2.72, 11.58, 34.62], [0.2, 9.19, 34.58], [5.24, 13.96, 34.58], [1.43, 8.05, 33.87], [4.01, 15.11, 33.87], [4.27, 9.94, 33.69], [1.17, 13.22, 33.69], [4.01, 4.97, 33.53], [1.43, 2.75, 33.53], [1.43, 10.47, 33.23], [4.02, 12.69, 33.23], [1.17, 5.49, 33.06], [4.27, 2.23, 33.06], [4.01, 7.39, 32.88], [1.43, 0.34, 32.88], [5.24, 6.25, 32.18], [0.2, 1.48, 32.18], [2.72, 3.86, 32.13], [2.51, 8.98, 31.9], [2.93, 14.18, 31.9], [5.45, 11.58, 31.82], [0.63, 7.49, 31.2], [4.81, 0.23, 31.2], [4.59, 5.12, 30.96], [0.86, 2.61, 30.96], [4.0, 10.17, 30.89], [1.44, 13.0, 30.88], [4.16, 13.01, 30.42], [1.27, 10.15, 30.42], [3.66, 2.63, 30.24], [1.8, 5.1, 30.27], [2.08, 0.24, 30.12], [3.36, 7.49, 30.11], [2.7, 11.58, 29.48], [0.21, 14.23, 29.44], [5.22, 8.92, 29.43], [0.02, 3.87, 29.09], [2.99, 1.41, 29.11], [2.47, 6.3, 29.11], [4.11, 0.24, 28.38], [1.34, 7.5, 28.39], [1.68, 2.29, 28.23], [3.83, 5.42, 28.31], [1.18, 12.71, 28.17], [4.13, 10.37, 28.17], [4.37, 2.64, 27.6], [1.21, 5.12, 27.63], [3.76, 13.0, 27.49], [1.55, 10.09, 27.49], [1.23, 15.13, 27.42], [4.19, 7.98, 27.39], [2.34, 13.84, 26.7], [2.98, 9.23, 26.73], [5.39, 11.54, 26.84], [0.23, 1.33, 26.22], [5.43, 6.53, 26.2], [2.81, 3.91, 26.68], [3.18, 14.96, 25.68], [2.1, 8.07, 25.75], [1.52, 12.73, 25.55], [3.78, 10.32, 25.57], [1.55, 2.71, 25.46], [4.09, 5.12, 25.52]], "largest_force_eV_per_A": 0.066}, "run_times": ["structure search with the learned potential PET-MAD and D3 (186 atoms): 843 s on 16 vCPUs (AMD EPYC).", "r²SCAN+rVV10 potentials and edges of a bulk crystal in our DFT code, 2 runs (3 to 36 atoms): 4 to 29 s each on 16 vCPUs (AMD EPYC, Intel Xeon).", "HSE06 band edges of a bulk crystal in our DFT code (3 atoms): 5 s on 16 vCPUs (AMD EPYC).", "HSE06 band edges of a bulk crystal in our DFT code (36 atoms): 14 s on 60 vCPUs (AMD EPYC).", "r²SCAN+rVV10 relaxation of a slab in our DFT code, 5 runs (42 to 186 atoms): 51 to 1,027 s each on 16 vCPUs (Intel Xeon).", "r²SCAN+rVV10 single point of a slab in our DFT code, 5 runs (42 to 186 atoms): 37 to 255 s each on 16 vCPUs (Intel Xeon)."]}